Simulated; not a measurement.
{"formula": "Sr2InS4", "space_group": "P-1", "property": "band gap", "method": {"name": "HSE06, without phonons or spin–orbit coupling, but for the values that name the coupling", "program": "dft", "known_error": "In our tests on 150 semiconductors to which it gave 1 to 4 eV, HSE06 missed the measured gap by 0.3 eV on average, and was up to about 1 eV too narrow in ionic ones."}, "notes": ["Coordinates of k are in the reciprocal axes of the conventional cell."], "values": {"band_gap_eV": 2.76, "gap_type": "direct", "valence_top_at": "zone-boundary point k = (0.5, 0, 0)", "conduction_bottom_at": "zone-boundary point k = (0.5, 0, 0)", "least_direct_gap_eV": 2.76, "band_gap_with_spin_orbit_eV": 2.76}, "structure": {"cell": {"a": 5.931, "b": 9.627, "c": 12.703, "alpha": 104.1, "beta": 90.37, "gamma": 90.69}, "sites": [["Sr", "2i", 0.2405, 0.0827, 0.3755], ["Sr", "2i", 0.2527, 0.6223, 0.4789], ["Sr", "2i", 0.2561, 0.4252, 0.108], ["Sr", "2i", 0.2593, 0.884, 0.8438], ["In", "2i", 0.1689, 0.8043, 0.1067], ["In", "2i", 0.3148, 0.2115, 0.6975], ["S", "2i", 0.072, 0.3571, 0.3105], ["S", "2i", 0.2423, 0.3339, 0.5587], ["S", "2i", 0.2441, 0.0532, 0.1157], ["S", "2i", 0.2458, 0.6199, 0.9445], ["S", "2i", 0.2532, 0.2109, 0.8871], ["S", "2i", 0.2595, 0.9508, 0.6078], ["S", "2i", 0.2593, 0.7444, 0.2806], ["S", "2i", 0.4279, 0.3566, 0.3103]], "relaxed_in": "r²SCAN+rVV10", "starting_structure": "a guess, made by putting other elements into another crystal's structure, and relaxing or resizing it with learned potentials"}, "ground_state": {"method": "r²SCAN+rVV10", "program": "dft", "energy_above_hull_meV_per_atom": 34, "band_gap_eV": 1.97, "magnetic_order": "none"}, "notes_on_the_results": {"notes": ["The valence bands are as high at the zone-boundary point k = (0.5, 0, −0.5), to within 0.01 eV.", "Spin–orbit coupling doesn't change the gap in r²SCAN on this structure, and so is taken not to change HSE06's."]}, "run_times": {"this_property": ["HSE06 single point with band energies (28 atoms, 18 k-points, bands at 6 k-points): 37 s on 32 vCPUs (AMD EPYC).", "r²SCAN single point, 2 runs (28 atoms): 9 s (16 k-points) and 33 s (64 k-points) on 16 vCPUs.", "r²SCAN single point with band energies, 3 runs (28 atoms, 16 k-points): from 23 s (bands at 45 k-points) to 34 s (bands at 85 k-points) on 16 vCPUs (AMD EPYC), summing to 81 s.", "r²SCAN+SOC single point with band energies (28 atoms, 16 k-points, with a search for the band edges over many further k-points): 55 s on 16 vCPUs (AMD EPYC).", "Together these used 67 vCPU-minutes.", "Of these, the runs added for a study of the band edges with spin–orbit coupling (methods run: r²SCAN, r²SCAN+SOC) used 47 vCPU-minutes.", "A calculation may also rest on runs that weren't added for it."]}}